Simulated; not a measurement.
{"material": "Pnma Sb₂Se₃(100) on Pnma SrHfO₃(001)", "family": "junctions of semiconductors and insulators", "design": {"substrate": "SrHfO3", "film": "Sb2Se3", "fit": 1}, "method": "One abrupt interface between two stoichiometric slabs in vacuum, at 0 K, with the film strained to the substrate. Indices are on the axes of each space group's standard setting. Each crystal was relaxed beforehand in r²SCAN+rVV10 in VASP. The learned potential PET-MAD ranked its faces and endings, and with D3 chose the arrangement, and but for magnetic metals and some other magnets set the film's thinning and inner displacements and each slab's far face, which DFT holds as they are. r²SCAN+rVV10 in our DFT code (PAW, 480 eV, dipole correction) relaxed up to 6 Å on each side of the interface, and the same atoms of each slab alone, for up to three pairs of endings. The values are those of the pair with the highest work of separation less the cost of its two cuts, which is the potential's less what the bare slabs gain in DFT. Band edges are those of the unstrained bulk crystals in HSE06, plus any spin–orbit shift from r²SCAN in VASP, lined up by the atoms' potentials in each slab's middle, and followed to the interface along any field there.", "check_against_measurements": {"summary": "The valence offsets were compared with published measurements on 103 pairs, whatever face was measured, and the conduction offsets on 40, many of them derived from measured gaps. They were 0.91 and 0.93 eV off (root mean square). Half of the valence offsets were within 0.38 eV, but 19 missed by over 1 eV, and the worst by 3.9 eV. Sorted afterwards, those with a face that is said to be made neutral by a partly filled plane, or with a warning of a field, did no better than predicting no change, and those with a gap of over 6 eV were about 1.2 eV off. The work and the dipole are unchecked. About a fifth of the library was added after this comparison: most of its magnets, ordered alloys and semimetals, every crystal of over 24 atoms, and those with Pr, Nd or a noble gas.", "properties": {"valence offset": {"bar": "missed, with a mean error in a change of 0.92 eV, against a bar of 0.35 and 1.76 for predicting no change", "least_change_taken_as_resolved": "0.95 eV"}, "conduction offset": {"bar": "missed, with a mean error in a change of 0.70 eV, against a bar of 0.35 and 1.42 for predicting no change", "least_change_taken_as_resolved": "0.95 eV"}}}, "warnings": ["Nothing tests how far the two crystals would react in time, or whether this interface could be grown. Other faces, endings or oxygen contents can give very different values."], "substrate": {"formula": "SrHfO3", "space_group": "Pnma", "lattice_lengths_A": [5.779, 8.146, 5.761], "face": "(001)", "cells_in_the_ending": 1, "outer_planes_before_relaxing": "O₂, O at 0.9 Å, Sr₂Hf₂ at 1.3 Å, O at 1.7 Å", "on_the_relaxed_bare_face": "each element's outermost atom lies at a depth of 0.0 Å for O, 0.7 Å for Sr and 1.0 Å for Hf", "hse06_gap_eV": 5.74, "r2scan_rvv10_gap_without_spin_orbit_coupling_eV": 4.77, "spin_orbit_coupling_included": true, "bare_ionisation_energy_eV": 7.18, "bare_electron_affinity_eV": 1.44}, "film": {"formula": "Sb2Se3", "space_group": "Pnma", "lattice_lengths_A": [11.993, 3.991, 11.636], "face": "(100)", "cells_in_the_ending": 1, "outer_planes_before_relaxing": "Se, SbSe at 0.9 Å, SbSe at 2.0 Å, SbSe at 3.0 Å", "on_the_relaxed_bare_face": "each element's outermost atom lies at a depth of 0.0 Å for Se and 0.8 Å for Sb", "note": "The lattice lengths are the unstrained crystal's, and the bare levels the strained film's.", "hse06_gap_eV": 1.34, "r2scan_rvv10_gap_without_spin_orbit_coupling_eV": 1.12, "spin_orbit_coupling_included": true, "bare_ionisation_energy_eV": 5.5, "bare_electron_affinity_eV": 4.16}, "fit": "2 cells of Sb₂Se₃(100) on 2 of SrHfO₃(001), with [010] along [010], in 94.2 Å² and 220 atoms; the film is strained by +2.1% and −0.7% in the plane and −0.4% along its normal", "values": {"valence_offset_eV": 2.09, "conduction_offset_eV": -2.31, "work_of_separation_J_per_m2": 0.59, "shortest_distance_across_A": 2.12, "interface_dipole_eV": 0.42, "alignment": "straddling (type I), with the lower conduction edge in Sb₂Se₃ and the higher valence edge in Sb₂Se₃"}, "standard_errors": {}, "definitions": {"valence_offset_eV": "The film's valence edge less the substrate's.", "conduction_offset_eV": "The film's conduction edge less the substrate's.", "work_of_separation_J_per_m2": "The energy to part the interface into two relaxed slabs, with the film still strained.", "shortest_distance_across_A": "The shortest distance between an atom of the substrate and one of the film.", "interface_dipole_eV": "How far joining raises the film's levels against the substrate's, from where a common vacuum level puts them."}, "search": ["the learned potential PET-MAD, with D3's dispersion, relaxed 48 placings of 2 pairs of endings, and has a work of separation of 0.65 J/m² for this one", "SrHfO₃ ends, before relaxing and in one cell of its face, in O₂, O at 0.9 Å, Sr₂Hf₂ at 1.3 Å, O at 1.7 Å", "Sb₂Se₃ ends, before relaxing and in one cell of its face, in Se, SbSe at 0.9 Å, SbSe at 2.0 Å, SbSe at 3.0 Å"], "other_endings": ["in the same DFT with SrHfO₃ ending in O, O at 0.4 Å, O at 1.2 Å, Sr₂Hf₂ at 1.6 Å (the cut goes through a plane of O₂, and leaves it partly filled, with O), which ranks 0.28 J/m² behind: valence offset +2.18 eV, conduction offset −2.22 eV, dipole +0.25 eV and work of separation 0.44 J/m², with a bare ionisation energy of 7.44 eV for SrHfO₃ and Sb–O nearest across (its joined cell's furthest atom, of O, moved 0.79 Å)"], "bonding": "shortest distance across 2.12 Å (Sb–O, the film's atom first); contacts within 1.17 times their covalent radii and 0.7 Å of both atoms' shortest: Sb–O 1.1 per nm² at 2.12 Å, Se–Hf 2.1 per nm² at 2.91–2.93 Å, Se–Sr 6.4 per nm² at 3.24–3.60 Å", "structure": {"cell_A": [[0.0, 8.146, 0.0], [-11.558, 0.0, 0.0], [0.0, 0.0, 57.6]], "symbols": "O O O Sr Hf Hf Sr O O O O O O Sr Hf Hf Sr O O O O O O Sr Hf Hf Sr O O O O O O Sr Hf Hf Sr O O O O O O Sr Hf Hf Sr O O O O O O Sr Hf Hf Sr O O O O O O Sr Hf Hf Sr O O O O O O Sr Hf Hf Sr O O O O O O Sr Hf Hf Sr O O O O O O Sr Hf Hf Sr O O O O O O Sr Hf Hf Sr O O O O O O Sr Hf Hf Sr O O O O O O Sr Hf Hf Sr O O O O O O Sr Hf Hf Sr O O O Se Sb Se Se Sb Sb Se Se Sb Se Se Sb Se Se Sb Sb Se Se Sb Se Se Sb Se Se Sb Sb Se Se Sb Se Se Sb Se Se Sb Sb Se Se Sb Se Se Sb Se Se Sb Sb Se Se Sb Se Se Sb Se Se Sb Sb Se Se Sb Se Se Sb Se Se Sb Sb Se Se Sb Se Se Sb Se Se Sb Sb Se Se Sb Se", "substrate_atoms": 140, "positions_from_the_learned_potential_A": [[-3.88, 4.03, 6.95], [-3.88, 0.05, 6.95], [-5.98, 6.11, 7.48], [-2.74, 2.04, 7.82], [-5.54, 8.1, 7.91], [-5.54, 4.12, 7.92], [-2.76, 6.11, 7.66], [-0.17, 2.04, 7.9], [-1.66, 4.26, 9.07], [-1.66, 7.96, 9.07], [-4.65, 4.31, 9.64], [-4.65, 7.91, 9.64], [-3.04, 2.04, 10.34], [-0.17, 6.11, 10.76], [-2.86, 0.01, 10.72], [-2.86, 4.07, 10.72], [-5.63, 2.04, 10.78], [-2.79, 6.11, 11.11], [-1.26, 3.78, 12.01], [-1.26, 0.29, 12.01], [-4.15, 3.78, 12.37], [-4.15, 0.29, 12.37], [-5.7, 6.11, 13.24], [-2.75, 2.04, 13.6], [-5.78, 0.0, 13.63], [-5.78, 4.07, 13.63], [-3.03, 6.11, 13.66], [-0.08, 2.04, 14.02], [-1.63, 4.36, 14.89], [-1.63, 7.85, 14.89], [-4.52, 4.36, 15.25], [-4.52, 7.85, 15.25], [-2.97, 2.04, 16.12], [-0.14, 6.11, 16.48], [-2.89, 0.0, 16.51], [-2.89, 4.07, 16.51], [-5.64, 2.04, 16.54], [-2.81, 6.11, 16.9], [-1.26, 3.78, 17.77], [-1.26, 0.29, 17.77], [-4.15, 3.78, 18.13], [-4.15, 0.29, 18.13], [-5.7, 6.11, 19.0], [-2.75, 2.04, 19.36], [-5.78, 0.0, 19.39], [-5.78, 4.07, 19.39], [-3.03, 6.11, 19.42], [-0.08, 2.04, 19.78], [-1.63, 4.36, 20.65], [-1.63, 7.85, 20.65], [-4.49, 4.36, 21.03], [-4.49, 7.85, 21.02], [-2.96, 2.04, 21.89], [-0.16, 6.12, 22.21], [-2.91, 8.15, 22.34], [-2.89, 4.07, 22.32], [-5.59, 2.02, 22.32], [-2.76, 6.11, 22.74], [-1.04, 3.86, 23.3], [-1.06, 0.21, 23.33], [-4.1, 3.8, 23.99], [-4.1, 0.28, 23.97], [-5.6, 6.1, 24.88], [-3.09, 1.98, 25.68], [-5.98, 8.13, 25.11], [-5.88, 4.05, 25.05], [-3.01, 6.11, 25.4], [-11.27, 2.04, 25.48], [-1.82, 4.07, 26.02], [-1.78, 8.1, 26.07], [-9.66, 4.03, 6.95], [-9.65, 0.05, 6.95], [-0.2, 6.11, 7.48], [-8.52, 2.04, 7.82], [-11.32, 8.1, 7.91], [-11.32, 4.12, 7.92], [-8.54, 6.11, 7.66], [-5.95, 2.04, 7.9], [-7.44, 4.26, 9.07], [-7.44, 7.96, 9.07], [-10.43, 4.31, 9.64], [-10.43, 7.91, 9.64], [-8.82, 2.04, 10.34], [-5.95, 6.11, 10.76], [-8.64, 0.01, 10.72], [-8.64, 4.07, 10.72], [-11.41, 2.04, 10.78], [-8.57, 6.11, 11.11], [-7.04, 3.78, 12.01], [-7.04, 0.29, 12.01], [-9.93, 3.78, 12.37], [-9.93, 0.29, 12.37], [-11.48, 6.11, 13.24], [-8.53, 2.04, 13.6], [0.0, 0.0, 13.63], [0.0, 4.07, 13.63], [-8.81, 6.11, 13.66], [-5.86, 2.04, 14.02], [-7.41, 4.36, 14.89], [-7.41, 7.85, 14.89], [-10.3, 4.36, 15.25], [-10.3, 7.85, 15.25], [-8.75, 2.04, 16.12], [-5.92, 6.11, 16.48], [-8.67, 0.0, 16.51], [-8.67, 4.07, 16.51], [-11.42, 2.04, 16.54], [-8.59, 6.11, 16.9], [-7.04, 3.78, 17.77], [-7.04, 0.29, 17.77], [-9.93, 3.78, 18.13], [-9.93, 0.29, 18.13], [-11.48, 6.11, 19.0], [-8.53, 2.04, 19.36], [0.0, 0.0, 19.39], [0.0, 4.07, 19.39], [-8.81, 6.11, 19.42], [-5.86, 2.04, 19.78], [-7.41, 4.36, 20.65], [-7.41, 7.85, 20.65], [-10.29, 4.35, 21.01], [-10.28, 7.87, 21.0], [-8.76, 2.04, 21.9], [-5.92, 6.12, 22.23], [-8.67, 0.0, 22.28], [-8.69, 4.08, 22.29], [-11.38, 2.02, 22.21], [-8.58, 6.11, 22.6], [-6.93, 3.9, 23.4], [-6.89, 0.15, 23.34], [-9.78, 3.9, 24.02], [-9.81, 0.19, 23.97], [-11.35, 6.11, 25.05], [-8.7, 2.03, 25.36], [-0.16, 0.06, 25.05], [-0.18, 4.01, 25.04], [-8.85, 6.14, 25.06], [-5.92, 2.04, 25.32], [-7.53, 4.39, 26.3], [-7.68, 8.02, 26.06], [-10.53, 1.88, 50.65], [-0.64, 3.92, 49.8], [-7.51, 3.91, 49.81], [-2.72, 1.87, 48.69], [-8.71, 1.88, 48.57], [-4.9, 3.92, 47.72], [-11.25, 3.91, 47.42], [-6.32, 1.88, 46.61], [-1.59, 1.88, 46.36], [-3.38, 3.92, 45.55], [-9.16, 1.88, 44.59], [-7.39, 3.93, 43.81], [-0.52, 3.92, 43.6], [-5.46, 1.88, 42.73], [-10.75, 1.89, 42.43], [-3.16, 3.93, 41.73], [-8.44, 3.93, 41.44], [-1.82, 1.89, 40.57], [-6.52, 1.88, 40.35], [-4.74, 3.94, 39.58], [-10.52, 1.9, 38.61], [-0.74, 3.91, 37.85], [-7.61, 3.93, 37.63], [-2.66, 1.9, 36.75], [-8.93, 1.89, 36.45], [-4.96, 3.92, 35.76], [-11.25, 3.91, 35.47], [-6.3, 1.89, 34.6], [-1.6, 1.91, 34.38], [-3.38, 3.92, 33.6], [-9.07, 1.91, 32.66], [-7.12, 4.01, 31.78], [-0.42, 4.02, 31.65], [-5.44, 1.9, 30.74], [-10.43, 1.79, 30.51], [-2.58, 4.04, 30.04], [-8.46, 3.92, 29.46], [-1.66, 2.01, 28.58], [-6.35, 1.73, 28.32], [-4.71, 4.0, 27.7], [-10.53, 5.95, 50.65], [-0.64, 7.99, 49.8], [-7.51, 7.99, 49.81], [-2.72, 5.95, 48.69], [-8.71, 5.95, 48.57], [-4.9, 7.99, 47.72], [-11.25, 7.99, 47.42], [-6.32, 5.95, 46.61], [-1.59, 5.95, 46.36], [-3.38, 7.99, 45.55], [-9.16, 5.95, 44.59], [-7.39, 8.0, 43.81], [-0.52, 7.99, 43.6], [-5.46, 5.95, 42.73], [-10.75, 5.96, 42.43], [-3.16, 8.01, 41.73], [-8.44, 8.0, 41.44], [-1.82, 5.96, 40.57], [-6.52, 5.95, 40.35], [-4.74, 8.01, 39.58], [-10.52, 5.97, 38.61], [-0.74, 7.99, 37.85], [-7.61, 8.0, 37.63], [-2.66, 5.97, 36.75], [-8.93, 5.97, 36.45], [-4.96, 7.99, 35.76], [-11.25, 7.99, 35.47], [-6.3, 5.96, 34.6], [-1.6, 5.98, 34.38], [-3.38, 7.99, 33.6], [-9.07, 5.98, 32.63], [-7.2, 7.93, 31.78], [-0.45, 8.02, 31.61], [-5.6, 5.96, 30.63], [-10.52, 5.97, 30.47], [-2.64, 8.08, 29.91], [-8.49, 8.06, 29.47], [-1.66, 6.04, 28.51], [-6.82, 5.53, 28.01], [-4.68, 8.01, 27.67]], "relaxed_positions_A": [[-3.88, 4.03, 6.95], [-3.88, 0.05, 6.95], [-5.98, 6.11, 7.48], [-2.74, 2.04, 7.82], [-5.54, 8.1, 7.91], [-5.54, 4.12, 7.92], [-2.76, 6.11, 7.66], [-0.17, 2.04, 7.9], [-1.66, 4.26, 9.07], [-1.66, 7.96, 9.07], [-4.65, 4.31, 9.64], [-4.65, 7.91, 9.64], [-3.04, 2.04, 10.34], [-0.17, 6.11, 10.76], [-2.86, 0.01, 10.72], [-2.86, 4.07, 10.72], [-5.63, 2.04, 10.78], [-2.79, 6.11, 11.11], [-1.26, 3.78, 12.01], [-1.26, 0.29, 12.01], [-4.15, 3.78, 12.37], [-4.15, 0.29, 12.37], [-5.7, 6.11, 13.24], [-2.75, 2.04, 13.6], [-5.78, 0.0, 13.63], [-5.78, 4.07, 13.63], [-3.03, 6.11, 13.66], [-0.08, 2.04, 14.02], [-1.63, 4.36, 14.89], [-1.63, 7.85, 14.89], [-4.52, 4.36, 15.25], [-4.52, 7.85, 15.25], [-2.97, 2.04, 16.12], [-0.14, 6.11, 16.48], [-2.89, 0.0, 16.51], [-2.89, 4.07, 16.51], [-5.64, 2.04, 16.54], [-2.81, 6.11, 16.9], [-1.26, 3.78, 17.77], [-1.26, 0.29, 17.77], [-4.15, 3.78, 18.13], [-4.15, 0.29, 18.13], [-5.7, 6.11, 19.0], [-2.75, 2.04, 19.36], [-5.78, 0.0, 19.39], [-5.78, 4.07, 19.39], [-3.03, 6.11, 19.42], [-0.08, 2.04, 19.78], [-1.63, 4.36, 20.65], [-1.63, 7.85, 20.65], [-4.5, 4.36, 21.04], [-4.5, 7.86, 21.03], [-2.95, 2.04, 21.9], [-0.16, 6.12, 22.21], [-2.9, 8.14, 22.34], [-2.88, 4.07, 22.31], [-5.58, 2.02, 22.3], [-2.76, 6.1, 22.74], [-1.04, 3.86, 23.32], [-1.07, 0.22, 23.34], [-4.09, 3.8, 24.0], [-4.09, 0.28, 23.98], [-5.59, 6.1, 24.88], [-3.06, 1.99, 25.67], [-5.96, 8.13, 25.09], [-5.86, 4.05, 25.04], [-2.99, 6.11, 25.38], [-11.24, 2.03, 25.48], [-1.8, 4.08, 26.03], [-1.76, 8.1, 26.07], [-9.66, 4.03, 6.95], [-9.65, 0.05, 6.95], [-0.2, 6.11, 7.48], [-8.52, 2.04, 7.82], [-11.32, 8.1, 7.91], [-11.32, 4.12, 7.92], [-8.54, 6.11, 7.66], [-5.95, 2.04, 7.9], [-7.44, 4.26, 9.07], [-7.44, 7.96, 9.07], [-10.43, 4.31, 9.64], [-10.43, 7.91, 9.64], [-8.82, 2.04, 10.34], [-5.95, 6.11, 10.76], [-8.64, 0.01, 10.72], [-8.64, 4.07, 10.72], [-11.41, 2.04, 10.78], [-8.57, 6.11, 11.11], [-7.04, 3.78, 12.01], [-7.04, 0.29, 12.01], [-9.93, 3.78, 12.37], [-9.93, 0.29, 12.37], [-11.48, 6.11, 13.24], [-8.53, 2.04, 13.6], [0.0, 0.0, 13.63], [0.0, 4.07, 13.63], [-8.81, 6.11, 13.66], [-5.86, 2.04, 14.02], [-7.41, 4.36, 14.89], [-7.41, 7.85, 14.89], [-10.3, 4.36, 15.25], [-10.3, 7.85, 15.25], [-8.75, 2.04, 16.12], [-5.92, 6.11, 16.48], [-8.67, 0.0, 16.51], [-8.67, 4.07, 16.51], [-11.42, 2.04, 16.54], [-8.59, 6.11, 16.9], [-7.04, 3.78, 17.77], [-7.04, 0.29, 17.77], [-9.93, 3.78, 18.13], [-9.93, 0.29, 18.13], [-11.48, 6.11, 19.0], [-8.53, 2.04, 19.36], [0.0, 0.0, 19.39], [0.0, 4.07, 19.39], [-8.81, 6.11, 19.42], [-5.86, 2.04, 19.78], [-7.41, 4.36, 20.65], [-7.41, 7.85, 20.65], [-10.3, 4.35, 21.02], [-10.29, 7.87, 21.01], [-8.75, 2.04, 21.91], [-5.93, 6.12, 22.22], [-8.67, 0.0, 22.27], [-8.69, 4.08, 22.28], [-11.38, 2.02, 22.21], [-8.57, 6.11, 22.59], [-6.94, 3.88, 23.42], [-6.9, 0.17, 23.35], [-9.78, 3.91, 24.01], [-9.81, 0.18, 23.97], [-11.35, 6.11, 25.04], [-8.67, 2.02, 25.31], [-0.15, 0.05, 25.05], [-0.16, 4.01, 25.05], [-8.84, 6.15, 25.04], [-5.9, 2.04, 25.35], [-7.51, 4.42, 26.32], [-7.64, 8.01, 26.09], [-10.52, 1.89, 50.67], [-0.63, 3.92, 49.83], [-7.5, 3.92, 49.84], [-2.71, 1.88, 48.71], [-8.7, 1.89, 48.59], [-4.89, 3.92, 47.75], [-11.24, 3.92, 47.45], [-6.31, 1.88, 46.63], [-1.58, 1.89, 46.39], [-3.37, 3.92, 45.58], [-9.15, 1.89, 44.61], [-7.38, 3.94, 43.84], [-0.51, 3.93, 43.62], [-5.45, 1.88, 42.75], [-10.74, 1.89, 42.45], [-3.15, 3.94, 41.76], [-8.43, 3.94, 41.46], [-1.81, 1.9, 40.6], [-6.51, 1.88, 40.38], [-4.73, 3.94, 39.6], [-10.51, 1.9, 38.63], [-0.73, 3.92, 37.87], [-7.6, 3.93, 37.65], [-2.65, 1.9, 36.78], [-8.92, 1.9, 36.48], [-4.95, 3.93, 35.79], [-11.24, 3.92, 35.49], [-6.29, 1.89, 34.62], [-1.6, 1.91, 34.4], [-3.37, 3.92, 33.63], [-9.09, 1.95, 32.76], [-7.13, 4.05, 31.84], [-0.46, 4.04, 31.7], [-5.44, 1.9, 30.77], [-10.42, 1.77, 30.61], [-2.6, 4.05, 30.02], [-8.45, 3.92, 29.53], [-1.65, 2.02, 28.58], [-6.35, 1.72, 28.35], [-4.7, 3.98, 27.73], [-10.52, 5.96, 50.67], [-0.63, 8.0, 49.83], [-7.5, 7.99, 49.84], [-2.71, 5.95, 48.71], [-8.7, 5.96, 48.59], [-4.89, 8.0, 47.75], [-11.24, 7.99, 47.45], [-6.31, 5.96, 46.63], [-1.58, 5.96, 46.39], [-3.37, 8.0, 45.58], [-9.15, 5.96, 44.61], [-7.38, 8.01, 43.84], [-0.51, 8.0, 43.62], [-5.45, 5.96, 42.75], [-10.74, 5.96, 42.45], [-3.15, 8.01, 41.76], [-8.43, 8.01, 41.46], [-1.81, 5.97, 40.6], [-6.51, 5.96, 40.38], [-4.73, 8.02, 39.6], [-10.51, 5.98, 38.63], [-0.73, 7.99, 37.87], [-7.6, 8.01, 37.65], [-2.65, 5.97, 36.78], [-8.92, 5.97, 36.48], [-4.95, 8.0, 35.79], [-11.24, 7.99, 35.49], [-6.29, 5.96, 34.62], [-1.6, 5.98, 34.4], [-3.37, 8.0, 33.63], [-9.07, 5.99, 32.7], [-7.16, 7.95, 31.85], [-0.48, 8.01, 31.66], [-5.6, 6.01, 30.69], [-10.55, 5.98, 30.56], [-2.71, 8.09, 29.87], [-8.49, 8.09, 29.58], [-1.67, 6.05, 28.5], [-6.83, 5.52, 28.0], [-4.65, 8.02, 27.69]], "largest_force_eV_per_A": 0.03}, "run_times": ["structure search with the learned potential PET-MAD and D3 (220 atoms): 752 s on 16 vCPUs (AMD EPYC).", "r²SCAN+rVV10 potentials and edges of a bulk crystal in our DFT code, 2 runs (20 atoms): 13 to 27 s each on 16 vCPUs (AMD EPYC).", "HSE06 band edges of a bulk crystal in our DFT code (20 atoms): 32 s on 60 vCPUs (AMD EPYC).", "HSE06 band edges of a bulk crystal in our DFT code (20 atoms): 43 s on 16 vCPUs (AMD EPYC).", "r²SCAN+rVV10 relaxation of a slab in our DFT code, 5 runs (80 to 220 atoms): 171 to 1,768 s each on 16 vCPUs (AMD EPYC, Intel Xeon).", "r²SCAN+rVV10 single point of a slab in our DFT code, 5 runs (80 to 220 atoms): 97 to 991 s each on 16 vCPUs (AMD EPYC)."]}